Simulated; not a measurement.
{"material": "R-3m CuInO₂(01-12) on Fm-3m ScN(100)", "family": "junctions of semiconductors and insulators", "design": {"substrate": "ScN", "film": "CuInO2", "fit": 1}, "method": "One abrupt interface between two stoichiometric slabs in vacuum, at 0 K, with the film strained to the substrate. Indices are on the axes of each space group's standard setting. Each crystal was relaxed beforehand in r²SCAN+rVV10 in VASP. The learned potential PET-MAD ranked its faces and endings, and with D3 chose the arrangement, and but for magnetic metals and some other magnets set the film's thinning and inner displacements and each slab's far face, which DFT holds as they are. r²SCAN+rVV10 in our DFT code (PAW, 480 eV, dipole correction) relaxed up to 6 Å on each side of the interface, and the same atoms of each slab alone, for up to three pairs of endings. The values are those of the pair with the highest work of separation less the cost of its two cuts, which is the potential's less what the bare slabs gain in DFT. Band edges are those of the unstrained bulk crystals in HSE06, plus any spin–orbit shift from r²SCAN in VASP, lined up by the atoms' potentials in each slab's middle, and followed to the interface along any field there.", "check_against_measurements": {"summary": "The valence offsets were compared with published measurements on 103 pairs, whatever face was measured, and the conduction offsets on 40, many of them derived from measured gaps. They were 0.91 and 0.93 eV off (root mean square). Half of the valence offsets were within 0.38 eV, but 19 missed by over 1 eV, and the worst by 3.9 eV. Sorted afterwards, those with a face that is said to be made neutral by a partly filled plane, or with a warning of a field, did no better than predicting no change, and those with a gap of over 6 eV were about 1.2 eV off. The work and the dipole are unchecked. About a fifth of the library was added after this comparison: most of its magnets, ordered alloys and semimetals, every crystal of over 24 atoms, and those with Pr, Nd or a noble gas.", "properties": {"valence offset": {"bar": "missed, with a mean error in a change of 0.92 eV, against a bar of 0.35 and 1.76 for predicting no change", "least_change_taken_as_resolved": "0.95 eV"}, "conduction offset": {"bar": "missed, with a mean error in a change of 0.70 eV, against a bar of 0.35 and 1.42 for predicting no change", "least_change_taken_as_resolved": "0.95 eV"}}}, "known_limit": "Our DFT code often warns that a k-mesh, which is shifted off Γ, lacks the crystal's symmetry. For 107 bulk crystals with that warning, the HSE06 gaps were within 0.1 eV of VASP's. Its effect on the slabs is untested.", "warnings": ["Nothing tests how far the two crystals would react in time, or whether this interface could be grown. Other faces, endings or oxygen contents can give very different values."], "substrate": {"formula": "ScN", "space_group": "Fm-3m", "lattice_lengths_A": [4.503, 4.503, 4.503], "face": "(100)", "cells_in_the_ending": 1, "outer_planes_before_relaxing": "ScN, ScN at 2.3 Å", "on_the_relaxed_bare_face": "each element's outermost atom lies at a depth of 0.0 Å for N and 0.0 Å for Sc", "hse06_gap_eV": 0.92, "r2scan_rvv10_gap_without_spin_orbit_coupling_eV": 0.32, "spin_orbit_coupling_included": false, "bare_ionisation_energy_eV": 4.22, "bare_electron_affinity_eV": 3.29}, "film": {"formula": "CuInO2", "space_group": "R-3m", "lattice_lengths_A": [3.299, 3.299, 17.358], "face": "(01-12)", "cells_in_the_ending": 1, "outer_planes_before_relaxing": "O, CuIn at 0.6 Å, O at 1.1 Å, O at 2.7 Å", "on_the_relaxed_bare_face": "each element's outermost atom lies at a depth of 0.0 Å for O, 0.5 Å for Cu and 0.5 Å for In", "note": "The lattice lengths are the unstrained crystal's, and the bare levels the strained film's.", "hse06_gap_eV": 1.69, "r2scan_rvv10_gap_without_spin_orbit_coupling_eV": 0.66, "spin_orbit_coupling_included": true, "bare_ionisation_energy_eV": 5.56, "bare_electron_affinity_eV": 3.87}, "fit": "1 cell of CuInO₂(01-12) on 2 of ScN(100), with [2-1-10] along [011], in 20.3 Å² and 76 atoms; the film is strained by +4.5% and −3.5% in the plane and −1.4% along its normal", "values": {"valence_offset_eV": -0.59, "conduction_offset_eV": 0.17, "work_of_separation_J_per_m2": 2.0, "shortest_distance_across_A": 2.12, "interface_dipole_eV": 0.75, "alignment": "straddling (type I), with the lower conduction edge in ScN and the higher valence edge in ScN"}, "standard_errors": {}, "definitions": {"valence_offset_eV": "The film's valence edge less the substrate's.", "conduction_offset_eV": "The film's conduction edge less the substrate's.", "work_of_separation_J_per_m2": "The energy to part the interface into two relaxed slabs, with the film still strained.", "shortest_distance_across_A": "The shortest distance between an atom of the substrate and one of the film.", "interface_dipole_eV": "How far joining raises the film's levels against the substrate's, from where a common vacuum level puts them."}, "search": ["the learned potential PET-MAD, with D3's dispersion, relaxed 32 placings, and has a work of separation of 2.18 J/m² for this one", "ScN ends, before relaxing and in one cell of its face, in ScN, ScN at 2.3 Å", "CuInO₂ ends, before relaxing and in one cell of its face, in O, CuIn at 0.6 Å, O at 1.1 Å, O at 2.7 Å"], "other_endings": [], "bonding": "shortest distance across 2.12 Å (O–Sc, the film's atom first); contacts within 1.17 times their covalent radii and 0.7 Å of both atoms' shortest: O–Sc 4.9 per nm² at 2.12 Å, In–N 4.9 per nm² at 2.27 Å, Cu–Sc 4.9 per nm² at 3.08 Å", "structure": {"cell_A": [[3.184, 0.0, 0.0], [0.0, 6.369, 0.0], [0.0, 0.0, 57.6]], "symbols": "Sc N Sc N Sc N Sc N Sc N Sc N Sc N Sc N Sc N Sc N Sc N Sc N Sc N Sc N Sc N Sc N Sc N Sc N Sc N Sc N O Cu In O O Cu In O O Cu In O O Cu In O O Cu In O O Cu In O O Cu In O O Cu In O O Cu In O", "substrate_atoms": 40, "positions_from_the_learned_potential_A": [[1.59, 1.59, 6.74], [0.0, 6.37, 6.71], [0.0, 0.0, 8.91], [1.59, 1.59, 8.9], [1.59, 1.59, 11.13], [0.0, 0.0, 11.13], [0.0, 0.0, 13.38], [1.59, 1.59, 13.38], [1.59, 1.59, 15.64], [0.0, 0.0, 15.64], [0.0, 6.37, 17.89], [1.59, 1.59, 17.89], [1.59, 1.59, 20.14], [0.0, 6.37, 20.14], [0.0, 0.0, 22.36], [1.59, 1.6, 22.36], [1.59, 1.58, 24.6], [0.0, 0.01, 24.58], [0.0, 6.29, 26.81], [1.59, 1.64, 26.84], [1.59, 4.78, 6.74], [0.0, 3.18, 6.71], [0.0, 3.18, 8.91], [1.59, 4.78, 8.9], [1.59, 4.78, 11.13], [3.18, 3.18, 11.13], [0.0, 3.18, 13.38], [1.59, 4.78, 13.38], [1.59, 4.78, 15.64], [0.0, 3.18, 15.64], [0.0, 3.18, 17.89], [1.59, 4.78, 17.89], [1.59, 4.78, 20.14], [0.0, 3.18, 20.14], [3.18, 3.18, 22.36], [1.59, 4.78, 22.35], [1.59, 4.78, 24.56], [3.18, 3.17, 24.6], [3.18, 3.23, 26.76], [1.59, 4.76, 26.71], [0.0, 4.56, 50.89], [0.0, 6.34, 50.39], [1.59, 3.33, 50.37], [0.0, 1.82, 50.04], [1.59, 3.43, 48.21], [1.59, 5.21, 47.71], [0.0, 2.02, 47.82], [1.59, 0.64, 47.29], [0.0, 2.4, 45.67], [0.0, 4.19, 45.13], [1.59, 1.01, 45.13], [3.18, 5.98, 44.59], [1.59, 1.47, 43.0], [1.59, 3.26, 42.46], [0.0, 0.07, 42.45], [1.59, 5.05, 41.91], [0.0, 0.53, 40.32], [0.0, 2.33, 39.78], [1.59, 5.51, 39.78], [3.18, 4.11, 39.24], [1.59, 5.97, 37.64], [1.59, 1.39, 37.1], [0.0, 4.57, 37.1], [1.59, 3.18, 36.56], [0.0, 5.04, 34.97], [0.0, 0.46, 34.42], [1.59, 3.64, 34.42], [3.18, 2.25, 33.88], [1.59, 3.99, 32.25], [1.59, 5.78, 31.74], [0.0, 2.58, 31.75], [1.59, 1.21, 31.28], [0.0, 2.92, 29.52], [0.0, 4.76, 29.47], [1.59, 1.49, 29.1], [0.0, 0.11, 28.91]], "relaxed_positions_A": [[1.59, 1.59, 6.74], [0.0, 6.37, 6.71], [0.0, 0.0, 8.91], [1.59, 1.59, 8.9], [1.59, 1.59, 11.13], [0.0, 0.0, 11.13], [0.0, 0.0, 13.38], [1.59, 1.59, 13.38], [1.59, 1.59, 15.64], [0.0, 0.0, 15.64], [0.0, 6.37, 17.89], [1.59, 1.59, 17.89], [1.59, 1.59, 20.14], [0.0, 6.37, 20.14], [0.0, 0.0, 22.38], [1.59, 1.59, 22.38], [1.59, 1.58, 24.63], [0.0, 0.01, 24.61], [0.0, 6.29, 26.86], [1.59, 1.63, 26.89], [1.59, 4.78, 6.74], [0.0, 3.18, 6.71], [0.0, 3.18, 8.91], [1.59, 4.78, 8.9], [1.59, 4.78, 11.13], [3.18, 3.18, 11.13], [0.0, 3.18, 13.38], [1.59, 4.78, 13.38], [1.59, 4.78, 15.64], [0.0, 3.18, 15.64], [0.0, 3.18, 17.89], [1.59, 4.78, 17.89], [1.59, 4.78, 20.14], [0.0, 3.18, 20.14], [3.18, 3.18, 22.38], [1.59, 4.77, 22.37], [1.59, 4.78, 24.6], [3.18, 3.17, 24.63], [3.18, 3.23, 26.82], [1.59, 4.76, 26.75], [0.0, 4.59, 50.95], [0.0, 6.37, 50.45], [1.59, 3.36, 50.43], [0.0, 1.85, 50.1], [1.59, 3.46, 48.27], [1.59, 5.24, 47.77], [0.0, 2.05, 47.88], [1.59, 0.67, 47.35], [0.0, 2.43, 45.73], [0.0, 4.22, 45.19], [1.59, 1.04, 45.19], [3.18, 6.01, 44.65], [1.59, 1.5, 43.06], [1.59, 3.29, 42.52], [0.0, 0.1, 42.51], [1.59, 5.08, 41.97], [0.0, 0.56, 40.38], [0.0, 2.35, 39.84], [1.59, 5.54, 39.84], [3.18, 4.14, 39.3], [1.59, 6.0, 37.7], [1.59, 1.42, 37.16], [0.0, 4.6, 37.16], [1.59, 3.21, 36.62], [0.0, 5.06, 35.03], [0.0, 0.49, 34.48], [1.59, 3.67, 34.48], [3.18, 2.28, 33.94], [1.59, 4.01, 32.31], [1.59, 5.8, 31.8], [0.0, 2.61, 31.81], [1.59, 1.24, 31.34], [0.0, 2.91, 29.57], [0.0, 4.74, 29.5], [1.59, 1.48, 29.16], [0.0, 0.1, 28.97]], "largest_force_eV_per_A": 0.023}, "run_times": ["structure search with the learned potential PET-MAD and D3 (76 atoms): 88 s on 16 vCPUs (Intel Xeon).", "r²SCAN+rVV10 potentials and edges of a bulk crystal in our DFT code, 2 runs (2 to 4 atoms): 3 to 5 s each on 16 vCPUs (AMD EPYC).", "HSE06 band edges of a bulk crystal in our DFT code, 2 runs (2 to 4 atoms): 4 to 9 s each on 16 vCPUs (AMD EPYC).", "r²SCAN+rVV10 relaxation of a slab in our DFT code, 3 runs (36 to 76 atoms): 50 to 282 s each on 16 vCPUs (AMD EPYC, Intel Xeon).", "r²SCAN+rVV10 single point of a slab in our DFT code, 3 runs (36 to 76 atoms): 15 to 129 s each on 16 vCPUs (AMD EPYC)."]}